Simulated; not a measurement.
{"series": "Selective deposition: MoCp₂H₂ [bis(cyclopentadienyl)dihydridomolybdenum] on a layer of SiMe₃(NMe₂) [(dimethylamino)trimethylsilane] on each surface", "what_changes": "the surface", "about": "These values are gathered from the members' own records, and the series may have further members that aren't given here. A pair of members is compared in the methods that have both. The methods disagree on it if two put it in opposite orders, each by more than any stated margin, and it's otherwise too close to tell if one is within that margin. Signs are counted likewise. A percentage is null where the mean size is within the margin. Agreement between methods doesn't show that they're right.", "quantities": [{"quantity": "the whole precursor's adsorption energy on the full layer, in eV", "methods_and_checks": ["Plane-wave PAW DFT on slabs in the DFT code. Learned potentials proposed the structures, r²SCAN+rVV10 converged them, and any other method is a single point on those. Energies have no zero-point terms. Each member has the fastest of its searched reactions, by transition-state theory at 250 °C and 10 Pa, so the sort can change along the series. A product can fall back until its by-product leaves, or until a further step uses it up, which is assumed to take a second. An H atom that splits off an arriving molecule on a metal is assumed not to return. The layer is one packing in a small periodic cell, on an ideal slab, and a missing molecule repeats in every cell. A real layer has a range of gaps, and boundaries and dirt, and can spread aside to make room. A co-reactant can also change it, as by hydrolysing a silane's remaining ligands. So these numbers don't say whether a real film grows. No barrier in a layer has been checked against a measurement. Forty cases on layers were searched again, from another seed and with twice the effort. In r²SCAN+rVV10, 76 bound states moved by 0.06 eV on average (5% of the binding), and three were lower by 0.2 to 0.9 eV. 126 reactions' tops moved by 0.15 eV (13% of their mean distance from the gas's level): 12 were lower by 0.2 to 1.3 eV, and 14 higher by 0.2 to 1.0. So the fastest rate at 250 °C moved over a hundredfold on 17 of 75 faces. Both searches share their potentials and their rules for sites, and can miss the same path. These are calculated steps on ideal slabs, and no forecast of whether or where a film grows, even where the methods agree. A rule that we built on such steps called 22 of 50 published cases of selective deposition rightly (44%), where always saying “no selectivity” gets 25."], "members": [{"member": "amorphous Al₂O₃ with 7.2 OH per nm²", "r²SCAN+rVV10": -0.64, "rev-vdW-DF2": -0.59, "optB88-vdW": -0.86, "HSE06-D3(BJ)": -0.74, "ωB97M-V": -0.77}, {"member": "amorphous SiO₂ with 4.1 OH per nm²", "r²SCAN+rVV10": -0.59, "rev-vdW-DF2": -0.52, "optB88-vdW": -0.79, "HSE06-D3(BJ)": -0.64, "ωB97M-V": -0.72}, {"member": "bare W(110)", "r²SCAN+rVV10": -0.62, "rev-vdW-DF2": -0.56, "optB88-vdW": -0.79}]}, {"quantity": "the energy of the fastest reaction's top on the full layer, from the reactants, in eV", "methods_and_checks": ["Plane-wave PAW DFT on slabs in the DFT code. Learned potentials proposed the structures, r²SCAN+rVV10 converged them, and any other method is a single point on those. Energies have no zero-point terms. Each member has the fastest of its searched reactions, by transition-state theory at 250 °C and 10 Pa, so the sort can change along the series. A product can fall back until its by-product leaves, or until a further step uses it up, which is assumed to take a second. An H atom that splits off an arriving molecule on a metal is assumed not to return. The layer is one packing in a small periodic cell, on an ideal slab, and a missing molecule repeats in every cell. A real layer has a range of gaps, and boundaries and dirt, and can spread aside to make room. A co-reactant can also change it, as by hydrolysing a silane's remaining ligands. So these numbers don't say whether a real film grows. No barrier in a layer has been checked against a measurement. Forty cases on layers were searched again, from another seed and with twice the effort. In r²SCAN+rVV10, 76 bound states moved by 0.06 eV on average (5% of the binding), and three were lower by 0.2 to 0.9 eV. 126 reactions' tops moved by 0.15 eV (13% of their mean distance from the gas's level): 12 were lower by 0.2 to 1.3 eV, and 14 higher by 0.2 to 1.0. So the fastest rate at 250 °C moved over a hundredfold on 17 of 75 faces. Both searches share their potentials and their rules for sites, and can miss the same path. These are calculated steps on ideal slabs, and no forecast of whether or where a film grows, even where the methods agree. A rule that we built on such steps called 22 of 50 published cases of selective deposition rightly (44%), where always saying “no selectivity” gets 25."], "members": [{"member": "amorphous Al₂O₃ with 7.2 OH per nm²", "note": "O–[C₃H₉Si]* + MoCp₂H₂ → O–MoH(C₅H₅)₂* + [C₃H₉Si]H, where the inhibitor's group is in square brackets. Its top is a constrained structure, and no saddle.", "r²SCAN+rVV10": 2.82, "rev-vdW-DF2": 2.98, "optB88-vdW": 2.6, "HSE06-D3(BJ)": 2.92, "ωB97M-V": 2.7}, {"member": "amorphous SiO₂ with 4.1 OH per nm²", "note": "O–H* + MoCp₂H₂ → O–MoH(C₅H₅)₂* + H₂. Its top is a constrained structure, and no saddle.", "r²SCAN+rVV10": 3.04, "rev-vdW-DF2": 3.17, "optB88-vdW": 2.78, "HSE06-D3(BJ)": 3.22, "ωB97M-V": 3.0}, {"member": "bare W(110)", "note": "MoCp₂H₂ → MoH(C₅H₅)₂* + H*. Its top is a constrained structure, and no saddle. Somewhere on its path inhibitors have moved across the face, with no barrier calculated for that.", "r²SCAN+rVV10": 0.39, "rev-vdW-DF2": 0.51, "optB88-vdW": 0.22}]}, {"quantity": "the whole precursor's adsorption energy on the layer with one molecule missing, in eV", "methods_and_checks": ["Plane-wave PAW DFT on slabs in the DFT code. Learned potentials proposed the structures, r²SCAN+rVV10 converged them, and any other method is a single point on those. Energies have no zero-point terms. Each member has the fastest of its searched reactions, by transition-state theory at 250 °C and 10 Pa, so the sort can change along the series. A product can fall back until its by-product leaves, or until a further step uses it up, which is assumed to take a second. An H atom that splits off an arriving molecule on a metal is assumed not to return. The layer is one packing in a small periodic cell, on an ideal slab, and a missing molecule repeats in every cell. A real layer has a range of gaps, and boundaries and dirt, and can spread aside to make room. A co-reactant can also change it, as by hydrolysing a silane's remaining ligands. So these numbers don't say whether a real film grows. No barrier in a layer has been checked against a measurement. Forty cases on layers were searched again, from another seed and with twice the effort. In r²SCAN+rVV10, 76 bound states moved by 0.06 eV on average (5% of the binding), and three were lower by 0.2 to 0.9 eV. 126 reactions' tops moved by 0.15 eV (13% of their mean distance from the gas's level): 12 were lower by 0.2 to 1.3 eV, and 14 higher by 0.2 to 1.0. So the fastest rate at 250 °C moved over a hundredfold on 17 of 75 faces. Both searches share their potentials and their rules for sites, and can miss the same path. These are calculated steps on ideal slabs, and no forecast of whether or where a film grows, even where the methods agree. A rule that we built on such steps called 22 of 50 published cases of selective deposition rightly (44%), where always saying “no selectivity” gets 25."], "members": [{"member": "amorphous Al₂O₃ with 7.2 OH per nm²", "r²SCAN+rVV10": -0.88, "rev-vdW-DF2": -0.78, "optB88-vdW": -1.08, "HSE06-D3(BJ)": -1.02, "ωB97M-V": -1.0}, {"member": "amorphous SiO₂ with 4.1 OH per nm²", "r²SCAN+rVV10": -0.71, "rev-vdW-DF2": -0.67, "optB88-vdW": -0.93, "HSE06-D3(BJ)": -0.81, "ωB97M-V": -0.79}, {"member": "bare W(110)", "r²SCAN+rVV10": -4.41, "rev-vdW-DF2": -3.87, "optB88-vdW": -3.75}]}, {"quantity": "the energy of the fastest reaction's top on the layer with one molecule missing, from the reactants, in eV", "methods_and_checks": ["Plane-wave PAW DFT on slabs in the DFT code. Learned potentials proposed the structures, r²SCAN+rVV10 converged them, and any other method is a single point on those. Energies have no zero-point terms. Each member has the fastest of its searched reactions, by transition-state theory at 250 °C and 10 Pa, so the sort can change along the series. A product can fall back until its by-product leaves, or until a further step uses it up, which is assumed to take a second. An H atom that splits off an arriving molecule on a metal is assumed not to return. The layer is one packing in a small periodic cell, on an ideal slab, and a missing molecule repeats in every cell. A real layer has a range of gaps, and boundaries and dirt, and can spread aside to make room. A co-reactant can also change it, as by hydrolysing a silane's remaining ligands. So these numbers don't say whether a real film grows. No barrier in a layer has been checked against a measurement. Forty cases on layers were searched again, from another seed and with twice the effort. In r²SCAN+rVV10, 76 bound states moved by 0.06 eV on average (5% of the binding), and three were lower by 0.2 to 0.9 eV. 126 reactions' tops moved by 0.15 eV (13% of their mean distance from the gas's level): 12 were lower by 0.2 to 1.3 eV, and 14 higher by 0.2 to 1.0. So the fastest rate at 250 °C moved over a hundredfold on 17 of 75 faces. Both searches share their potentials and their rules for sites, and can miss the same path. These are calculated steps on ideal slabs, and no forecast of whether or where a film grows, even where the methods agree. A rule that we built on such steps called 22 of 50 published cases of selective deposition rightly (44%), where always saying “no selectivity” gets 25."], "members": [{"member": "amorphous Al₂O₃ with 7.2 OH per nm²", "note": "O–H* + MoCp₂H₂ → O–MoH₂(C₅H₅)* + CpH.", "r²SCAN+rVV10": 1.4, "rev-vdW-DF2": 1.48, "optB88-vdW": 1.06, "HSE06-D3(BJ)": 1.44, "ωB97M-V": 1.66}, {"member": "amorphous SiO₂ with 4.1 OH per nm²", "note": "O–H* + MoCp₂H₂ → O–MoH(C₅H₅)₂* + H₂.", "r²SCAN+rVV10": 1.76, "rev-vdW-DF2": 1.8, "optB88-vdW": 1.41, "HSE06-D3(BJ)": 1.88, "ωB97M-V": 1.87}, {"member": "bare W(110)", "note": "MoCp₂H₂ → MoH(C₅H₅)₂* + H*. Its top is a constrained structure, and no saddle.", "r²SCAN+rVV10": -4.16, "rev-vdW-DF2": -3.64, "optB88-vdW": -3.5}]}]}